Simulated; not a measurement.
{"formula": "Sr2Rh3IrGe4", "space_group": "P-4m2", "property": "orbital make-up of the electronic states", "method": {"name": "r²SCAN, with Löwdin's projections of the states", "program": "our DFT code", "known_error": "In our tests on 61 crystals, our DFT code and VASP agreed within 0.05 eV on a centre and 1 point on a share nine times in ten, but another choice of orbitals often changes a share by 10 to 60% of itself, and typically moves a centre by 0.1 eV, or by 0.3 for an early metal's d and 0.7 for a metal's p."}, "notes": ["Our DFT code projects the states on free atoms' orbitals, made orthogonal by Löwdin's method, and our own script averages over energy, so counts and shares are approximate.", "A shell's centre is the mean energy of the middle 80% of its filled states, over all its element's atoms, and its marks are the means around their 10% and 90% points. Its count includes its share of the bonds, so a formally empty shell has one too.", "Energies are from the Fermi level, and states are counted down to −12 eV, or −17 for Ge 4s and Ge 4p. A shell may have gaps between its marks, so its centre is a mean and needn't be a level. Weight in a distant band can pull a mark far out, and the centre too.", "Densities of states are of both spins, and are converged to about 5%, except beside narrow peaks and in dips. Those at the Fermi level are averaged over about 0.1 eV, so beside a steep edge they take in its tail.", "The rest of the states lies in shells that aren't named, such as most elements' outer s, or in no orbital, as between the atoms. Most metals' empty p shells aren't projected on, so their neighbours' counts and shares take in part of that weight.", "The empty d shell of Sr is projected on for the shares, and not for the counts.", "The d shell of Sr is wide enough to take in part of the neighbours' states, so its weight at the Fermi level can be too high.", "These states are calculated without spin–orbit coupling, which would split Ir 5d."], "structure": {"cell": {"a": 4.194, "c": 10.846}, "sites": [["Sr", "2g", 0, 0.5, 0.2503], ["Rh", "1a", 0, 0, 0], ["Rh", "1b", 0.5, 0.5, 0], ["Rh", "1c", 0.5, 0.5, 0.5], ["Ir", "1d", 0, 0, 0.5], ["Ge", "2g", 0, 0.5, 0.6175], ["Ge", "2g", 0, 0.5, 0.8836]], "relaxed_in": "r²SCAN", "starting_structure": "a guess, made by putting other elements into another crystal's structure, and relaxing or resizing it with learned potentials"}, "values": {"filled_shells": {"Rh 4d": {"electrons_per_atom": 8.4, "centre_eV": -3.0, "lower_mark_eV": -5.0, "upper_mark_eV": -1.5}, "Ir 5d": {"electrons_per_atom": 8.2, "centre_eV": -3.23, "lower_mark_eV": -5.4, "upper_mark_eV": -1.4}, "Ge 4s": {"electrons_per_atom": 1.5, "centre_eV": -9.22, "lower_mark_eV": -10.5, "upper_mark_eV": -3.6}, "Ge 4p": {"electrons_per_atom": 3.0, "centre_eV": -3.63, "lower_mark_eV": -5.7, "upper_mark_eV": -1.0}}, "states_at_the_fermi_level_per_eV_per_atom": 0.25, "mean_states_per_eV_per_atom_in_ranges_from_the_fermi_level": {"−1.5 to 0 eV": 0.38, "−0.3 to 0 eV": 0.24, "0 to 0.3 eV": 0.3, "0 to 1.5 eV": 0.53}, "shares_at_the_fermi_level_percent": {"Ge 4p": 30, "Rh 4d": 30, "Sr 4d": 16, "Ir 5d": 9, "Ge 4s": 5, "the rest": 10}, "states_at_the_fermi_level_per_eV_per_atom_of_its_element": {"Sr 4d": 0.2, "Rh 4d": 0.25, "Ir 5d": 0.24, "Ge 4s": 0.032, "Ge 4p": 0.19}}, "ground_state": {"method": "r²SCAN", "program": "our DFT code", "energy_above_hull_meV_per_atom": 0, "magnetic_order": "none"}, "notes_on_the_results": {"notes": ["Within 1.5 eV of the Fermi level the density of states, per eV and atom and averaged over about 0.1 eV, is highest (0.73) at +0.65 eV. Within 1.5 eV of the Fermi level it is lowest (0.24) at −0.25 eV."]}, "run_times": {"this_property": ["Our DFT code, r²SCAN single point with density of states, 2 runs (10 atoms, 324 k-points, 1,536-point k-mesh for the density of states): 33 to 36 s each on 16 vCPUs (AMD EPYC).", "Of these, the runs added for the analysis of the shells (methods run: r²SCAN) used 9.6 vCPU-minutes.", "Of these, the runs added for the analysis of the Fermi level (methods run: r²SCAN) used 8.8 vCPU-minutes.", "A calculation may also rest on runs that weren't added for it."]}}